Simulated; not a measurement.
{"series": "Adsorption of NHx on Si(110), with one H on each top Si atom", "what_changes": "the number of H", "about": "These values are gathered from the members' own records, and the series may have further members that aren't given here. A pair of members is compared in the methods that have both. The methods disagree on it if two put it in opposite orders, each by more than any stated margin, and it's otherwise too close to tell if one is within that margin. Signs are counted likewise. A percentage is null where the mean size is within the margin. Agreement between methods doesn't show that they're right.", "quantities": [{"quantity": "adsorption energy, in eV", "methods_and_checks": ["Plane-wave PAW DFT, with one adsorbate in a periodic slab's cell. A learned potential proposed the poses, r²SCAN+rVV10 relaxed the best, and the other functionals took its lowest structure, which they relaxed again on metals and left as it was elsewhere, so another form may be lower in them. Each value is for the lowest structure found in which the adsorbate stays whole, counted from the clean slab and the free adsorbate, and is negative for binding. A member that reacted in every start, or in effect in its lowest structure, is missing. Reactions weren't searched for and no barrier was calculated, so a member with no remark on a lower product may be only metastable too. Members can also differ in their cell, as each one's coverage shows, and unlike surfaces in their slab's thickness and in how fully they're ended."], "members": [{"member": "N", "note": "0.8 per nm²; N bonded to the surface's Si at 1.67 Å, with 1 Si–Si bond of the slab opened; the search also met a lower product of a reaction, at -4.41 eV in r²SCAN+rVV10; its class is unchecked against measurements", "r²SCAN+rVV10": -4.01, "rev-vdW-DF2": -4.3, "RPBE-D3": -3.99, "HSE06-D3": -3.9, "ωB97M-V": -3.82}, {"member": "NH2", "note": "0.8 per nm²; N bonded to the surface's Si at 1.78 Å, with 1 Si–Si bond of the slab opened; the search also met a lower product of a reaction, at -1.66 eV in r²SCAN+rVV10; that product may have a partly filled band, so its energy may depend more than usual on the coverage; its class is unchecked against measurements; its own record has a doubt", "r²SCAN+rVV10": -1.39, "rev-vdW-DF2": -1.53, "RPBE-D3": -1.32, "HSE06-D3": -1.38, "ωB97M-V": -1.41}, {"member": "NH3", "note": "0.8 per nm²; no bond to the surface; its class is unchecked against measurements", "r²SCAN+rVV10": -0.16, "rev-vdW-DF2": -0.15, "RPBE-D3": -0.14, "HSE06-D3": -0.16, "ωB97M-V": -0.18}], "agreement": {"margin": 0.05, "all methods": {"on_each_member's_sign": {"agree": 3, "disagree": 0}, "on_each_pair's_order": {"agree": 3, "disagree": 0}}, "rev-vdW-DF2 against r²SCAN+rVV10": {"on_each_member's_sign": {"agree": 3, "disagree": 0}, "on_each_pair's_order": {"agree": 3, "disagree": 0}, "mean_difference": -0.14, "mean_absolute_difference_as_percent_of_the_mean_size": 7.9, "mean_absolute_difference_in_changes_between_members_as_percent_of_their_mean_size": 7.8}, "RPBE-D3 against r²SCAN+rVV10": {"on_each_member's_sign": {"agree": 3, "disagree": 0}, "on_each_pair's_order": {"agree": 3, "disagree": 0}, "mean_difference": 0.0367, "mean_absolute_difference_as_percent_of_the_mean_size": 2.0, "mean_absolute_difference_in_changes_between_members_as_percent_of_their_mean_size": 1.3}, "HSE06-D3 against r²SCAN+rVV10": {"on_each_member's_sign": {"agree": 3, "disagree": 0}, "on_each_pair's_order": {"agree": 3, "disagree": 0}, "mean_difference": 0.04, "mean_absolute_difference_as_percent_of_the_mean_size": 2.2, "mean_absolute_difference_in_changes_between_members_as_percent_of_their_mean_size": 2.9}, "ωB97M-V against r²SCAN+rVV10": {"on_each_member's_sign": {"agree": 3, "disagree": 0}, "on_each_pair's_order": {"agree": 3, "disagree": 0}, "mean_difference": 0.05, "mean_absolute_difference_as_percent_of_the_mean_size": 4.1, "mean_absolute_difference_in_changes_between_members_as_percent_of_their_mean_size": 5.5}}}]}